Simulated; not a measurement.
{"subject": "Diffusion of C as an interstitial along the coincidence interface of Al3Sc(111) with Ti(0001)", "series": ["Interstitials diffusing along the coincidence interface of Al3Sc(111) with Ti(0001), in which the moving element changes", "Diffusion of C as an interstitial along interfaces of Al3Sc (L12), in which the liner or cap changes"], "method": "Plane-wave PAW r²SCAN in our DFT code, at a cutoff of 390 eV, with no spin–orbit coupling, zero-point energy, tunnelling or entropy. The periodic cell has 120 sites and one defect, 10.0 Å from its images. Its size is fixed, as are the atoms at its second interface, 14.2 Å away through the Al3Sc and 9.4 Å on the other side. The perfect crystal's cell has 108 sites, and meshes that are about as dense. A learned potential proposed the defect's forms and the hops between them, some of several atoms at once, from 4.5 Å into the Al3Sc, where heights are negative, to 1.0 Å beyond the interface. The guest wasn't tried on the sites of the Ti or inside that, where it may lie lower. An optimiser of ours then relaxed on r²SCAN's forces the forms that might be lowest, and the forms and saddles of the lowest routes, aiming at 0.03 eV/Å, on 4 k-points and with a Gaussian smearing of 0.25 eV. Those runs had no spin. Hops in which atoms pass from site to site in a ring round the cell, or that take an antisite about half its width from the rest of the defect, were left out. Each relaxed hop was traced from end to end, in steps that move no atom by more than about 1 Å, so a short one may have no points but its ends and its top. No frequencies were calculated. Each energy is a single point on 27 k-points, with a search for lower electronic states, extrapolated from a smearing of 0.15 eV. There the program solves a few k-points and interpolates to the rest, and the search's trials take a coarser mesh. The other methods are such single points on r²SCAN's deciding structures, on 27 k-points, scaled to their own volume of Al3Sc: PBEsol (390 eV, lengths × 0.9961) and RPBE (390 eV, lengths × 1.0128). Lengths, charges and moments are r²SCAN's. A route is a chain of hops that carries C on without end, at least partly along the named direction, and its migration barrier is its highest point over that defect's lowest form. Each migration barrier counts from the lowest state in its own cell, so where the interface binds the mover it can have a higher one than the crystal and still carry more.", "known_errors": "In random cases without a gap, a second search, twice as hard and on another potential, changed the easiest direction's value by 0.03 eV on average (2% of the mean value), and by over 0.1 eV in 4 of 32, and the other direction's by 0.02 eV on average (1% of the mean value), and by over 0.1 eV in 3 of 32. In tests, mostly of metals' grain boundaries, a new search in a cell of about twice the area changed the easiest direction's value by 0.15 eV on average (8% of the mean value), and by over 0.1 eV in 7 of 12, and the other direction's by 0.13 eV on average (6% of the mean value), and by over 0.1 eV in 3 of 11. One ordered boundary or interface at 0 K isn't a real one, which is more disordered and has many routes.", "lab_check": "This sort missed its lab check, of activation energies along wires' interfaces. Differences between liners or caps were off by 0.39 eV, or 128% of their measured size. Real liners and caps are often amorphous, and ours are crystals.", "clean_interface": {"method": "r²SCAN", "surface_cells_of_wire_and_partner": [1, 4], "angle_between_their_shortest_lattice_vectors_deg": 0.0, "wire_strain_percent": 0, "partner_principal_strains_percent": [-1.6, -1.6], "wire_thickness_A": 14.2, "partner_thickness_A": 9.5, "wire_atoms_in_a_full_layer": 12, "wire_atoms_added_at_the_interface": 0, "wires_outer_layers": [{"atoms": 12, "spacing_from_the_partners_first_layer_A": 2.37}], "pairs_across_the_interface": {"Al-Ti": {"shortest_A": 2.79, "within_3.37_A": {"pairs_per_nm2": 31.1, "mean_A": 2.86}}, "Sc-Ti": {"shortest_A": 3.02, "within_3.96_A": {"pairs_per_nm2": 10.4, "mean_A": 3.02}}}, "work_of_separation_J_m2": 3.39, "work_of_parting_one_layer_within_the_wire_J_m2": 2.6, "found_by": "learned potentials' searches over translations and the number of the wire's formula units, with the lowest forms relaxed in r²SCAN. The orientation and termination were chosen, and the interface was kept sharp."}, "doubts": ["Some of these results are doubtful; see the notes after them."], "in_the_perfect_crystal": [{"defect": "C as an interstitial", "searched": {"PET-MAD": {"starts": 29, "forms": 3, "paths": 36}, "r²SCAN": {"forms": 3, "paths": 3}}, "forms": [{"form": "A", "C": {"neighbours_A": {"Al": [2.03, 2.03, 2.03, 2.03], "Sc": [2.17, 2.17]}, "next_atom_beyond_those_A": 3.58, "Voronoi_volume_A3": 8.9, "Bader_charge_e": -3.26}, "over_the_lowest_form_eV": {"r²SCAN": 0.0}}, {"form": "B", "C": {"neighbours_A": {"Al": [1.88, 1.88, 2.11, 2.12]}, "next_atom_beyond_those_A": 2.43, "Voronoi_volume_A3": 9.7, "Bader_charge_e": -3.13}, "over_the_lowest_form_eV": {"r²SCAN": 1.51}}], "main_hops": [{"hop": 1, "between_forms": ["B", "B"], "atoms_that_move_A": [["C", 1.8]], "C_at_the_top": {"neighbours_A": {"Al": [1.91, 2.13, 2.17, 2.17, 2.21]}, "next_atom_beyond_those_A": 2.99, "Voronoi_volume_A3": 10.8}, "top_over_its_two_ends_eV": {"r²SCAN": [0.3, 0.3]}, "top_over_the_lowest_form_eV": {"r²SCAN": 1.81}}, {"hop": 2, "between_forms": ["A", "B"], "atoms_that_move_A": [["C", 1.61]], "C_at_the_top": {"neighbours_A": {"Al": [1.87, 1.87, 2.37], "Sc": [2.14, 2.33]}, "next_atom_beyond_those_A": 2.91, "Voronoi_volume_A3": 10.5, "Bader_charge_e": -2.75}, "top_over_its_two_ends_eV": {"r²SCAN": [1.98, 0.47]}, "top_over_the_lowest_form_eV": {"r²SCAN": 1.98}}], "lowest_route_in_any_direction": {"hops_in_a_repeat": 3, "repeat_A": 4.09, "highest_hop": 2, "migration_barrier_eV": {"r²SCAN": 1.98, "PBEsol": 1.91, "RPBE": 1.75}}}], "at_the_interface": [{"defect": "C as an interstitial", "searched": {"PET-MAD": {"starts": 92, "forms": 19, "paths": 124}, "r²SCAN": {"forms": 5, "paths": 4, "further_tops_looked_at": 13}}, "forms": [{"form": "A", "C": {"height_A": 0.0, "neighbours_A": {"Al": [2.03, 2.04], "Ti": [2.08, 2.08, 2.09], "Sc": [2.2]}, "next_atom_beyond_those_A": 3.55, "Voronoi_volume_A3": 9.1, "moment_muB": 0.0}, "over_the_lowest_form_eV": {"r²SCAN": 0.0}}, {"form": "B", "C": {"height_A": 0.0, "neighbours_A": {"Al": [2.03, 2.03], "Ti": [2.09, 2.09, 2.09], "Sc": [2.2]}, "next_atom_beyond_those_A": 3.55, "Voronoi_volume_A3": 9.1, "moment_muB": 0.0}, "over_the_lowest_form_eV": {"r²SCAN": 0.0}}, {"form": "C", "C": {"height_A": -0.09, "neighbours_A": {"Al": [2.01, 2.01, 2.01], "Ti": [2.12, 2.13, 2.13]}, "next_atom_beyond_those_A": 3.6, "Voronoi_volume_A3": 8.9}, "over_the_lowest_form_eV": {"r²SCAN": 0.82}}], "main_hops": [{"hop": 1, "between_forms": ["A", "C"], "atoms_that_move_A": [["C", 2.88]], "C_at_the_top": {"height_A": -0.02, "neighbours_A": {"Al": [1.94, 2.09], "Ti": [1.98, 2.16]}, "next_atom_beyond_those_A": 2.52, "Voronoi_volume_A3": 10.1}, "top_over_its_two_ends_eV": {"r²SCAN": [1.18, 0.36]}, "top_over_the_lowest_form_eV": {"r²SCAN": 1.18}}], "lowest_route_along_[10-1]": {"hops_in_a_repeat": 2, "repeat_A": {"[10-1]": 2.89, "[-12-1]": 5.01}, "highest_hop": 1, "migration_barrier_eV": {"r²SCAN": 1.18, "PBEsol": 1.13, "RPBE": 1.13}}, "lowest_route_along_[-12-1]": {"hops_in_a_repeat": 2, "repeat_A": {"[10-1]": 2.89, "[-12-1]": 5.01}, "highest_hop": 1, "migration_barrier_eV": {"r²SCAN": 1.18, "PBEsol": 1.13, "RPBE": 1.13}}}], "result": {"in the perfect crystal": {"migration_barrier_eV": {"r²SCAN": 1.98, "PBEsol": 1.91, "RPBE": 1.75}}, "along [10-1]": {"migration_barrier_eV": {"r²SCAN": 1.18, "PBEsol": 1.13, "RPBE": 1.13}}, "along [-12-1]": {"migration_barrier_eV": {"r²SCAN": 1.18, "PBEsol": 1.13, "RPBE": 1.13}}, "segregation_energy_eV_negative_if_bound": {"r²SCAN": -1.43, "PBEsol": -1.4, "RPBE": -1.29}, "easiest_top_over_the_lowest_state_in_the_perfect_crystal_eV": {"r²SCAN": -0.25, "PBEsol": -0.27, "RPBE": -0.16}, "easiest_direction_less_the_perfect_crystal_eV": {"r²SCAN": -0.8, "PBEsol": -0.77, "RPBE": -0.62}, "agreement": "The methods agree on the sign. In r²SCAN, PBEsol and RPBE the migration barrier is lower along the interface. They span 0.18 eV, or 23% of the largest.", "with_the_segregation_energy_counted": {"about": "That difference plus the segregation energy is the change in the activation energy of the flux that this defect carries, while it's dilute and in equilibrium with the perfect crystal. A strongly bound one soon fills its sites, and then gains less. Another defect may carry more.", "easiest_direction_less_the_perfect_crystal_eV": {"r²SCAN": -2.23, "PBEsol": -2.18, "RPBE": -1.91}, "agreement": "The methods agree on the sign. In r²SCAN, PBEsol and RPBE that flux has a lower activation energy along the interface. They span 0.32 eV, or 14% of the largest."}, "second_code": "On the same structures and the relaxations' k-points, r²SCAN gives the easiest route a migration barrier of 1.16 eV in our DFT code and 1.15 eV in VASP, 0% apart.", "log10_rates": {"about": "The common logarithm of (kT/h) exp(−E/kT), per second, with that migration barrier as E. The prefactor is assumed, and entropies and correlation are left out, so it may be off by a few powers of ten. It's for a defect that is already there.", "at_100_C": {"easiest direction": {"r²SCAN": -3.0, "PBEsol": -2.4, "RPBE": -2.4, "spread": 0.6}, "perfect crystal": {"r²SCAN": -13.9, "PBEsol": -12.9, "RPBE": -10.7, "spread": 3.2}}, "at_400_C": {"easiest direction": {"r²SCAN": 4.3, "PBEsol": 4.7, "RPBE": 4.7, "spread": 0.4}, "perfect crystal": {"r²SCAN": -1.7, "PBEsol": -1.2, "RPBE": 0.0, "spread": 1.7}}}}, "structures": {"of": "C as an interstitial, at the interface, relaxed in r²SCAN", "cell_A": [[8.6688, 5.0049, 0.0], [-8.6688, 5.0049, 0.0], [-2.8896, 1.6683, 23.6332]], "interface_at_z_A": 11.82, "symbols": "Sc Al Al Al Ti Ti Ti Ti Sc Al Al Al Ti Ti Ti Ti Sc Al Al Al Ti Ti Ti Ti Sc Al Al Al Sc Al Al Al Sc Al Al Al Sc Al Al Al Sc Al Al Al Ti Ti Ti Ti Ti Ti Ti Ti Ti Ti Ti Ti Sc Al Al Al Sc Al Al Al Sc Al Al Al Sc Al Al Al Sc Al Al Al Ti Ti Ti Ti Ti Ti Ti Ti Ti Ti Ti Ti Sc Al Al Al Sc Al Al Al Sc Al Al Al Sc Al Al Al Sc Al Al Al Ti Ti Ti Ti Ti Ti Ti Ti Ti Ti Ti Ti C", "lowest_form_A": [[-1.45, 5.85, 22.47], [-2.85, 3.32, 22.36], [-4.34, 5.9, 22.36], [-0.05, 3.32, 22.36], [2.9, 1.69, 19.96], [-1.45, 4.17, 19.96], [-0.02, 1.69, 19.96], [1.44, 4.18, 20.17], [-4.34, 10.86, 22.47], [-5.74, 8.33, 22.36], [-7.23, 10.91, 22.36], [-2.94, 8.33, 22.36], [0.01, 6.69, 19.96], [-4.34, 9.17, 19.96], [-2.91, 6.69, 19.96], [-1.45, 9.19, 20.17], [1.44, 10.86, 22.47], [0.04, 8.33, 22.36], [-1.45, 10.91, 22.36], [2.84, 8.33, 22.36], [5.79, 6.69, 19.96], [1.44, 9.17, 19.96], [2.87, 6.69, 19.96], [4.33, 9.19, 20.17], [-1.45, 2.51, 1.14], [-0.02, 5.03, 1.12], [1.44, 2.49, 1.12], [-2.88, 5.02, 1.12], [1.45, 0.84, 3.48], [2.89, 3.34, 3.5], [4.34, 0.85, 3.5], [-0.0, 3.34, 3.5], [1.44, 4.18, 5.88], [0.0, 1.68, 5.85], [-1.44, 4.18, 5.85], [2.9, 1.68, 5.86], [-1.44, 2.51, 8.2], [0.01, 5.01, 8.22], [1.45, 2.53, 8.24], [-2.9, 5.0, 8.24], [1.49, 0.82, 10.47], [2.87, 3.38, 10.64], [4.35, 0.78, 10.65], [0.02, 3.36, 10.66], [-0.02, 5.09, 13.08], [-1.53, 2.56, 12.96], [-2.91, 5.03, 13.04], [1.43, 2.55, 13.05], [2.91, 1.69, 15.26], [-1.45, 4.19, 15.31], [-0.01, 1.68, 15.39], [1.42, 4.19, 15.38], [0.02, 5.0, 17.76], [-1.46, 2.52, 17.65], [-2.92, 5.01, 17.75], [1.44, 2.55, 17.75], [-4.34, 7.52, 1.14], [-2.91, 10.03, 1.12], [-1.45, 7.5, 1.11], [-5.76, 10.03, 1.12], [-1.44, 5.85, 3.48], [0.0, 8.35, 3.5], [1.44, 5.85, 3.5], [-2.89, 8.35, 3.51], [-1.44, 9.19, 5.88], [-2.89, 6.68, 5.86], [-4.33, 9.18, 5.86], [0.0, 6.68, 5.86], [-4.32, 7.52, 8.23], [-2.88, 10.02, 8.22], [-1.44, 7.53, 8.24], [-5.79, 10.01, 8.24], [-1.43, 5.84, 10.53], [-0.04, 8.35, 10.64], [1.46, 5.77, 10.66], [-2.82, 8.38, 10.66], [-2.97, 10.0, 13.08], [-4.35, 7.52, 12.82], [-5.82, 9.99, 13.03], [-1.44, 7.56, 13.03], [0.01, 6.73, 15.28], [-4.37, 9.15, 15.28], [-2.93, 6.71, 15.25], [-1.47, 9.21, 15.38], [-2.87, 10.01, 17.76], [-4.34, 7.51, 17.63], [-5.81, 10.01, 17.74], [-1.46, 7.55, 17.75], [1.44, 7.52, 1.14], [2.87, 10.03, 1.12], [4.33, 7.5, 1.12], [0.02, 10.03, 1.12], [4.33, 5.85, 3.48], [5.78, 8.35, 3.5], [7.22, 5.85, 3.5], [2.89, 8.35, 3.5], [4.34, 9.18, 5.88], [2.89, 6.68, 5.86], [1.45, 9.17, 5.86], [5.78, 6.68, 5.85], [1.45, 7.51, 8.23], [2.93, 9.99, 8.22], [4.34, 7.53, 8.24], [-0.01, 10.01, 8.23], [4.35, 5.84, 10.53], [5.74, 8.38, 10.67], [7.23, 5.82, 10.66], [2.96, 8.37, 10.65], [2.95, 9.98, 13.05], [1.44, 7.52, 12.82], [-0.04, 10.01, 13.05], [4.31, 7.53, 13.04], [5.76, 6.68, 15.31], [1.44, 9.16, 15.26], [2.84, 6.7, 15.25], [4.34, 9.18, 15.38], [2.9, 10.01, 17.74], [1.44, 7.52, 17.64], [-0.03, 10.0, 17.75], [4.32, 7.55, 17.75], [-0.02, 1.69, 11.82]], "top_of_the_easiest_route_A": [[-1.45, 5.85, 22.47], [-2.85, 3.32, 22.36], [-4.34, 5.9, 22.36], [-0.05, 3.32, 22.36], [2.9, 1.69, 19.96], [-1.45, 4.17, 19.96], [-0.02, 1.69, 19.96], [1.44, 4.18, 20.17], [-4.34, 10.86, 22.47], [-5.74, 8.33, 22.36], [-7.23, 10.91, 22.36], [-2.94, 8.33, 22.36], [0.01, 6.69, 19.96], [-4.34, 9.17, 19.96], [-2.91, 6.69, 19.96], [-1.45, 9.19, 20.17], [1.44, 10.86, 22.47], [0.04, 8.33, 22.36], [-1.45, 10.91, 22.36], [2.84, 8.33, 22.36], [5.79, 6.69, 19.96], [1.44, 9.17, 19.96], [2.87, 6.69, 19.96], [4.33, 9.19, 20.17], [-1.47, 2.52, 1.14], [-0.04, 5.03, 1.12], [1.42, 2.5, 1.12], [-2.89, 5.03, 1.12], [1.41, 0.85, 3.48], [2.85, 3.36, 3.5], [4.3, 0.86, 3.5], [-0.04, 3.36, 3.5], [1.4, 4.19, 5.88], [-0.04, 1.69, 5.85], [-1.49, 4.2, 5.84], [2.84, 1.69, 5.86], [-1.5, 2.56, 8.18], [-0.04, 5.03, 8.25], [1.4, 2.54, 8.27], [-2.97, 5.03, 8.25], [1.24, 0.81, 10.62], [2.79, 3.33, 10.65], [4.24, 0.81, 10.64], [0.0, 3.41, 10.65], [-0.01, 5.0, 13.06], [-1.37, 2.38, 12.8], [-2.85, 4.98, 13.03], [1.48, 2.54, 13.06], [2.92, 1.67, 15.26], [-1.43, 4.12, 15.24], [0.02, 1.75, 15.33], [1.49, 4.2, 15.38], [0.04, 4.99, 17.74], [-1.44, 2.51, 17.64], [-2.9, 5.0, 17.76], [1.46, 2.54, 17.75], [-4.36, 7.52, 1.14], [-2.93, 10.04, 1.11], [-1.46, 7.5, 1.11], [-5.78, 10.04, 1.12], [-1.48, 5.86, 3.48], [-0.03, 8.36, 3.5], [1.41, 5.87, 3.51], [-2.93, 8.36, 3.5], [-1.5, 9.2, 5.86], [-2.94, 6.7, 5.86], [-4.39, 9.19, 5.84], [-0.04, 6.7, 5.86], [-4.38, 7.54, 8.21], [-2.98, 10.03, 8.19], [-1.5, 7.57, 8.23], [-5.86, 10.01, 8.24], [-1.51, 5.88, 10.52], [-0.08, 8.32, 10.68], [1.38, 5.78, 10.66], [-2.88, 8.41, 10.63], [-2.82, 9.98, 12.98], [-4.3, 7.52, 12.83], [-5.78, 9.99, 13.02], [-1.43, 7.62, 12.97], [0.03, 6.74, 15.24], [-4.31, 9.15, 15.24], [-2.86, 6.68, 15.24], [-1.46, 9.16, 15.44], [-2.87, 10.01, 17.75], [-4.31, 7.51, 17.61], [-5.78, 9.99, 17.75], [-1.43, 7.54, 17.75], [1.42, 7.52, 1.14], [2.85, 10.04, 1.12], [4.31, 7.5, 1.12], [-0.0, 10.04, 1.12], [4.3, 5.86, 3.48], [5.74, 8.36, 3.5], [7.19, 5.86, 3.5], [2.85, 8.36, 3.51], [4.29, 9.2, 5.88], [2.84, 6.7, 5.86], [1.4, 9.19, 5.86], [5.73, 6.7, 5.84], [1.38, 7.55, 8.25], [2.83, 10.05, 8.28], [4.27, 7.58, 8.25], [-0.07, 10.04, 8.19], [4.19, 5.87, 10.51], [5.67, 8.4, 10.67], [6.97, 5.95, 10.38], [2.88, 8.41, 10.67], [2.99, 9.98, 13.06], [1.54, 7.46, 12.9], [0.22, 9.91, 13.34], [4.39, 7.5, 13.06], [5.86, 6.66, 15.26], [1.6, 9.12, 15.4], [2.92, 6.65, 15.3], [4.39, 9.19, 15.4], [2.95, 10.01, 17.76], [1.46, 7.49, 17.66], [-0.01, 10.01, 17.75], [4.35, 7.55, 17.74], [-1.02, -0.19, 11.8]]}, "notes_on_the_results": {"doubts": ["For C as an interstitial, at the interface: it probably lies lower just beyond the searched zone, so it may not stay at the interface."]}, "run_times": ["search for forms and paths on the learned potential PET-MAD (121 atoms): 1,087 s on 16 vCPUs (AMD EPYC).", "r²SCAN relaxations of forms, paths and saddles in our DFT code, 20 runs (109 to 121 atoms): 111 to 2,107 s each on 8 vCPUs (AMD EPYC, AMD EPYC 9755, Intel Xeon, Intel Xeon 6975P-C).", "search for forms and paths on the learned potential PET-MAD, 14 runs (109 to 121 atoms): 3 to 1,370 s each on 8 vCPUs (AMD EPYC, Intel Xeon).", "r²SCAN single point, with a search for lower electronic states, in our DFT code, 5 runs (120 to 121 atoms): 73 to 86 s each on one H100.", "PBEsol stresses of the perfect crystal, for its lattice, in our DFT code (4 atoms): 5 s on 16 vCPUs (AMD EPYC).", "PBEsol single point, with a search for lower electronic states, in our DFT code, 4 runs (120 to 121 atoms): 18 to 20 s each on one H100.", "RPBE stresses of the perfect crystal, for its lattice, in our DFT code (4 atoms): 5 s on 16 vCPUs (AMD EPYC).", "RPBE single point, with a search for lower electronic states, in our DFT code, 4 runs (120 to 121 atoms): 19 to 21 s each on one H100.", "r²SCAN single point, with a search for lower electronic states, in our DFT code, 5 runs (108 to 109 atoms): 319 to 663 s each on 8 vCPUs (AMD EPYC, Intel Xeon).", "PBEsol single point, with a search for lower electronic states, in our DFT code, 3 runs (108 to 109 atoms): 110 to 201 s each on 8 vCPUs (AMD EPYC, Intel Xeon).", "RPBE single point, with a search for lower electronic states, in our DFT code, 3 runs (108 to 109 atoms): 113 to 221 s each on 8 vCPUs (AMD EPYC, Intel Xeon)."]}